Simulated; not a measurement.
{"series": "Diffusion of Sn in place of Al, with one Al vacancy, along grain boundaries of CoAl (CsCl type)", "what_changes": "the boundary", "about": "These values are gathered from the members' own records, and the series may have further members that aren't given here. A pair of members is compared in the methods that have both. The methods disagree on it if two put it in opposite orders, each by more than any stated margin, and it's otherwise too close to tell if one is within that margin. Signs are counted likewise. A percentage is null where the mean size is within the margin. Agreement between methods doesn't show that they're right.", "quantities": [{"quantity": "migration barrier in the easiest direction, in eV", "methods_and_checks": ["Each migration barrier counts from the lowest state in its own cell, so a boundary that binds the mover can have a higher one than the crystal and still carry more. A migration barrier leaves out the cost of forming the defect. Antisites weren't sought beside a guest, while one of the host's own defects stands for any small group that was found with that atom less or more. Too few measurements could be compared to pass or fail our migration barriers in conducting compounds. The mean error of r²SCAN was 1.56 eV for 3 loosely measured activation energies of guests in films of TiN (205% of their size, with all of ours too high). Such measurements disagree widely, and a film may have open gaps between its grains."], "members": [{"member": "Σ3 (112)[1-10] symmetric tilt boundary"}, {"member": "Σ5 (310)[001] symmetric tilt boundary"}]}, {"quantity": "segregation energy of the lowest state, in eV (negative where it's bound)"}, {"quantity": "migration barrier in the easiest direction less the perfect crystal's, in eV"}, {"quantity": "activation energy of that mover's dilute flux in the easiest direction less the perfect crystal's, in eV (with the segregation energy counted)", "methods_and_checks": ["Each migration barrier counts from the lowest state in its own cell, so a boundary that binds the mover can have a higher one than the crystal and still carry more. A migration barrier leaves out the cost of forming the defect. Antisites weren't sought beside a guest, while one of the host's own defects stands for any small group that was found with that atom less or more. Too few measurements could be compared to pass or fail our migration barriers in conducting compounds. The mean error of r²SCAN was 1.56 eV for 3 loosely measured activation energies of guests in films of TiN (205% of their size, with all of ours too high). Such measurements disagree widely, and a film may have open gaps between its grains. "], "members": [{"member": "Σ3 (112)[1-10] symmetric tilt boundary"}, {"member": "Σ5 (310)[001] symmetric tilt boundary"}]}]}